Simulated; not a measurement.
{"formula": "ScMnGa4", "space_group": "Pmma", "property": "plasma frequency and Fermi velocity", "method": {"name": "r²SCAN", "program": "The DFT code and BoltzTraP2 26.3.1", "known_error": "In our tests on 28 metals, its plasma frequencies missed the measured ones by 13% in the median and were mostly too high, most of all in the magnets Fe and FeSn, at 1.7 and 2.6 times the measured."}, "notes": ["BoltzTraP2 interpolated the bands from 1692 irreducible k-points. The sums over the Fermi surface are at 300 K, without spin–orbit coupling. The plasma frequency is Drude's, unscreened. All electrons are taken to have one mean free path λ, which isn't calculated. Correlations that make electrons heavier are left out.", "These are the figures of the magnetic order that is given, and can change much with that order.", "The remaining notes are on the crystal's structure and ground state.", "r²SCAN can give a metal moments that are too large, or that the real one lacks, and can choose the wrong order."], "values": {"plasma_frequency_eV": 2.82, "rms_fermi_velocity_1e5_m_per_s": 3.61, "resistivity_times_mean_free_path_1e-16_ohm_m2": 24.6, "lowest_plasma_frequency_eV": 2.31, "highest_plasma_frequency_eV": 3.19, "resistivity_times_mean_free_path_along_best_axis_1e-16_ohm_m2": 21.7, "resistivity_times_mean_free_path_along_worst_axis_1e-16_ohm_m2": 32.4}, "structure": {"cell": {"a": 5.637, "b": 3.977, "c": 8.656}, "sites": [["Sc", "2e", 0.25, 0, 0.1635], ["Mn", "2e", 0.25, 0, 0.5311], ["Ga", "2b", 0, 0.5, 0], ["Ga", "2e", 0.25, 0, 0.8306], ["Ga", "4j", 0.0112, 0.5, 0.3473]], "relaxed_in": "r²SCAN", "starting_structure": "a guess, made by putting other elements into a known structure and scaling its cell"}, "ground_state": {"method": "r²SCAN", "program": "dft", "energy_above_hull_meV_per_atom": 31, "magnetic_order": "antiferromagnetic"}, "notes_on_the_results": {"notes": ["The plasma frequency is 3.19 eV along a, 2.89 along b and 2.31 along c, with a root mean square of 2.82. On their own k-mesh, these sums have 0.38 states per eV and atom at the Fermi level.", "The resistivity times λ is 21.7 × 10⁻¹⁶ Ω m² along a, 22.3 along b and 32.4 along c, with a harmonic mean of 24.6.", "The remaining notes are on the crystal's structure and ground state.", "The crystal's relaxation began in space group Cmcm with 12 atoms in the primitive cell, and didn't keep that symmetry."]}, "run_times": {"this_property": ["r²SCAN single point with band energies (24 atoms, 240 k-points, bands at 44 k-points, spin-polarised): 2.4 min on 4 vCPUs (Intel Xeon).", "r²SCAN single point with band energies, 11 runs (24 atoms, 240 k-points, spin-polarised): from 73 s (bands at 100 k-points) to 11 min (bands at 320 k-points) on 16 vCPUs (Intel Xeon), summing to 48 min.", "BoltzTraP2, band interpolation and Boltzmann transport, 5 runs (24 atoms, 16 bands): from 4 s (100 irreducible k-points) to 32 s (1,692 irreducible k-points) on 4 vCPUs, summing to 55 s.", "Together these used 13 vCPU-hours."]}}